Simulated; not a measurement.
{"material": "I4₁md NbP(001) on Pbcn BiVO₄(010)", "family": "metals on semiconductors and insulators", "design": {"substrate": "BiVO4 Pbcn", "film": "NbP", "fit": 1}, "method": "One abrupt interface between two stoichiometric slabs in vacuum, at 0 K, with the film strained to the substrate. Indices are on the axes of each space group's standard setting. Each crystal was relaxed beforehand in r²SCAN+rVV10 in VASP. The learned potential PET-MAD ranked its faces and endings, and with D3 chose the arrangement, and but for magnetic metals and some other magnets set the film's thinning and inner displacements and each slab's far face, which DFT holds as they are. r²SCAN+rVV10 in our DFT code (PAW, 480 eV, dipole correction) relaxed up to 6 Å on each side of the interface, and the same atoms of each slab alone, for up to three pairs of endings. The values are those of the pair with the highest work of separation less the cost of its two cuts, which is the potential's less what the bare slabs gain in DFT. Band edges are those of the unstrained bulk crystals in HSE06, plus any spin–orbit shift, lined up by the atoms' potentials in each slab's middle, and followed to the interface along any field there. The spin–orbit shifts of BiVO₄ are HSE06's own, on that build. They're how far the whole zone's edges move, against the mean potential, when the coupling is turned on.", "check_against_measurements": {"summary": "The barriers were compared with published measurements on 249 pairs, whatever face was measured and with a pair's two barriers related by its measured gap, and were 0.45 eV off for electrons and 0.53 for holes (root mean square), with the largest misses on wide gaps. Their differences between two substrates under one metal beat predicting none, though for electrons only narrowly without the gaps of over 5 eV, but those between two metals on one substrate didn't: they were 0.44 eV off against 0.38, though 70% of those measured at 0.2 eV or more had the right sign. The works were compared with those of 62 pairs, mostly from liquid drops on ceramics or glass and then raised by 28% (the median by which the solid metals' calculated surface energies exceed their liquids' measured surface tensions), and were 0.76 J/m² too high on average, most of all on nitrides, SiC and diamond, and their differences were worse than predicting none (1.04 against 0.54 J/m²). The dipole is unchecked. Where two metals' barriers were calculated to differ by 0.65 eV or more, the measured difference was typically a third of that, so a ranking of metals is the calculation's, and may not hold in real contacts. The 25 electron barriers that were calculated at 0.6 eV or less, with 1.5 eV or more for holes, were 0.5 eV too low on average. About a fifth of the library was added after this comparison: most of its magnets, ordered alloys and semimetals, every crystal of over 24 atoms, and those with Pr, Nd or a noble gas. Eleven electron barriers with those metals, seven of them Cr's, were then 0.77 eV off, or 0.43 without Cr on BN, which was 2.2 eV too low. Three more were stopped unfinished.", "properties": {"electron barrier": {"bar": "missed, with an error in a change of substrate of 0.63 eV, against a bar of 0.40 and 1.31 for predicting no change", "least_change_taken_as_resolved": "0.65 eV"}, "hole barrier": {"bar": "missed, with an error in a change of substrate of 0.80 eV, against a bar of 0.40 and 1.71 for predicting no change", "least_change_taken_as_resolved": "0.8 eV"}}, "failed": {"a barrier's change between two metals on one substrate": "an error of 0.44 eV, against a bar of 0.40 and 0.38 for predicting no change", "work of separation": "an error in a change of 1.04 J/m², against a bar of 0.45 and 0.54 for predicting no change"}}, "known_limit": "Against measurements of liquid metals on crystals with a gap, this method's works of separation did worse than predicting no change. They are those of ideal, clean faces, and can be many times the measured ones, above all on diamond, SiC and nitrides.", "warnings": ["Nothing tests how far the two crystals would react in time, or whether this interface could be grown. Other faces, endings or oxygen contents can give very different values."], "caution": "Some of these results are doubtful; see the notes after them.", "substrate": {"formula": "BiVO4", "space_group": "Pbcn", "lattice_lengths_A": [5.014, 11.925, 5.257], "face": "(010)", "cells_in_the_ending": 1, "outer_planes_before_relaxing": "O₂, BiV at 1.0 Å, O₂ at 1.9 Å, O₂ at 2.7 Å", "on_the_relaxed_bare_face": "each element's outermost atom lies at a depth of 0.0 Å for O, 0.9 Å for V and 1.0 Å for Bi", "hse06_gap_eV": 3.38, "r2scan_rvv10_gap_without_spin_orbit_coupling_eV": 2.7, "spin_orbit_coupling_included": true, "bare_ionisation_energy_eV": 8.11, "bare_electron_affinity_eV": 4.72}, "film": {"formula": "NbP", "space_group": "I4_1md", "lattice_lengths_A": [3.334, 3.334, 11.399], "face": "(001)", "cells_in_the_ending": 1, "outer_planes_before_relaxing": "Nb, P at 0.9 Å, Nb at 2.8 Å", "on_the_relaxed_bare_face": null, "note": "The lattice lengths are the unstrained crystal's, and the bare levels the strained film's.", "bare_work_function_eV": null}, "fit": "5 cells of NbP(001) on 2 of BiVO₄(010), with [2-10] along [10-1], in 52.7 Å² and 146 atoms; the film is strained by −0.3% and −4.9% in the plane and +2.5% along its normal", "values": {"electron_barrier_eV": 0.52, "hole_barrier_eV": 2.87, "work_of_separation_J_per_m2": null, "shortest_distance_across_A": 2.07, "interface_dipole_eV": null}, "standard_errors": {}, "definitions": {"electron_barrier_eV": "The substrate's conduction edge less the Fermi level.", "hole_barrier_eV": "The Fermi level less the substrate's valence edge.", "work_of_separation_J_per_m2": "The energy to part the interface into two relaxed slabs, with the film still strained.", "shortest_distance_across_A": "The shortest distance between an atom of the substrate and one of the film.", "interface_dipole_eV": "How far joining raises the film's levels against the substrate's, from where a common vacuum level puts them."}, "search": ["BiVO₄ ends, before relaxing and in one cell of its face, in O₂, BiV at 1.0 Å, O₂ at 1.9 Å, O₂ at 2.7 Å", "NbP ends, before relaxing and in one cell of its face, in Nb, P at 0.9 Å, Nb at 2.8 Å"], "other_endings": [], "bonding": "shortest distance across 2.07 Å (Nb–O, the film's atom first); contacts within 1.17 times their covalent radii and 0.7 Å of both atoms' shortest: Nb–O 15.2 per nm² at 2.07–2.24 Å", "structure": {"cell_A": [[5.014, 5.257, 0.0], [-5.014, 5.257, 0.0], [0.0, 0.0, 50.4]], "symbols": "O O Bi V O O O O V Bi O O O O Bi V O O O O V Bi O O O O Bi V O O O O V Bi O O O O Bi V O O O O V Bi O O O O Bi V O O O O V Bi O O O O Bi V O O O O V Bi O O O O Bi V O O O O V Bi O O O O Bi V O O O O V Bi O O P Nb P Nb P Nb P Nb P Nb P Nb P Nb P Nb P Nb P Nb P Nb P Nb P Nb P Nb P Nb P Nb P Nb P Nb P Nb P Nb P Nb P Nb P Nb P Nb P Nb", "substrate_atoms": 96, "positions_from_the_learned_potential_A": [[-1.75, 5.45, 6.73], [1.74, 2.43, 6.73], [0.0, 3.94, 7.7], [-2.51, 6.57, 7.68], [-1.23, 7.46, 8.6], [-3.78, 5.67, 8.6], [1.2, 3.08, 9.45], [3.82, 4.8, 9.44], [2.51, 3.94, 10.28], [-0.0, 1.32, 10.39], [1.79, 5.05, 11.32], [-1.79, 8.1, 11.32], [0.74, 2.41, 12.67], [-0.74, 5.47, 12.67], [2.51, 3.94, 13.57], [-0.0, 1.31, 13.72], [-3.74, 5.69, 14.58], [-1.28, 7.45, 14.58], [3.74, 4.82, 15.39], [1.28, 3.07, 15.39], [-0.0, 3.94, 16.24], [-2.51, 6.57, 16.39], [-0.74, 8.1, 17.29], [0.74, 5.04, 17.29], [-1.77, 5.47, 18.64], [1.77, 2.41, 18.64], [-0.0, 3.94, 19.53], [-2.51, 6.57, 19.68], [-1.23, 7.45, 20.54], [-3.79, 5.69, 20.54], [1.23, 3.07, 21.35], [3.79, 4.82, 21.35], [2.51, 3.94, 22.2], [-0.0, 1.31, 22.36], [1.77, 5.04, 23.25], [-1.77, 8.1, 23.25], [0.71, 2.49, 24.69], [-0.84, 5.57, 24.66], [2.7, 4.04, 25.39], [0.11, 1.31, 25.7], [-3.46, 5.76, 26.32], [-0.92, 7.37, 26.92], [4.15, 4.68, 27.19], [1.46, 3.11, 27.66], [-0.18, 3.42, 28.12], [-2.35, 6.39, 28.32], [-0.71, 7.71, 29.46], [0.35, 4.76, 29.52], [3.27, 5.45, 6.73], [1.74, 7.69, 6.73], [0.0, 9.2, 7.7], [2.51, 6.57, 7.68], [-1.23, 2.21, 8.6], [1.23, 5.67, 8.6], [1.2, 8.34, 9.45], [-1.2, 4.8, 9.44], [-2.51, 3.94, 10.28], [-0.0, 6.57, 10.39], [-3.22, 5.05, 11.32], [-1.79, 2.84, 11.32], [0.74, 7.67, 12.67], [4.28, 5.47, 12.67], [-2.51, 3.94, 13.57], [-0.0, 6.57, 13.72], [1.28, 5.69, 14.58], [-1.28, 2.19, 14.58], [-1.28, 4.82, 15.39], [1.28, 8.32, 15.39], [-0.0, 9.2, 16.24], [2.51, 6.57, 16.39], [-0.74, 2.84, 17.29], [-4.28, 5.04, 17.29], [3.24, 5.47, 18.64], [1.77, 7.67, 18.64], [-0.0, 9.2, 19.53], [2.51, 6.57, 19.68], [-1.23, 2.19, 20.54], [1.23, 5.69, 20.54], [1.23, 8.32, 21.35], [-1.23, 4.82, 21.35], [-2.51, 3.94, 22.2], [-0.0, 6.57, 22.36], [-3.24, 5.04, 23.25], [-1.77, 2.84, 23.25], [0.69, 7.76, 24.69], [4.21, 5.57, 24.64], [-2.39, 3.98, 25.43], [0.11, 6.54, 25.68], [1.46, 5.63, 26.21], [-0.9, 2.19, 26.83], [-1.15, 4.7, 27.35], [1.49, 8.42, 27.43], [0.05, 8.83, 28.14], [2.37, 5.62, 28.9], [-0.72, 2.47, 29.52], [-4.42, 4.66, 29.49], [-0.13, 1.01, 43.67], [3.88, 4.16, 42.71], [-0.63, 2.59, 40.76], [3.38, 5.74, 39.74], [0.87, 3.11, 37.85], [-0.13, 1.01, 36.86], [1.37, 1.54, 34.93], [0.38, 9.93, 33.93], [-0.12, 1.0, 32.08], [3.91, 4.1, 30.97], [1.87, 5.21, 43.67], [0.87, 3.11, 42.71], [1.37, 6.79, 40.76], [0.37, 4.69, 39.74], [2.88, 7.32, 37.85], [1.88, 5.22, 36.86], [3.39, 5.73, 34.92], [2.37, 3.63, 33.91], [1.93, 5.23, 32.03], [0.79, 3.21, 31.01], [0.87, 8.37, 43.67], [-0.13, 6.26, 42.71], [0.37, 9.95, 40.76], [-0.63, 7.85, 39.74], [-3.14, 5.22, 37.85], [0.87, 8.37, 36.86], [-2.63, 3.64, 34.93], [1.37, 6.78, 33.95], [0.91, 8.3, 32.05], [-0.12, 6.26, 31.0], [-2.14, 7.32, 43.67], [-3.14, 5.21, 42.71], [2.38, 3.64, 40.76], [1.37, 1.54, 39.74], [3.88, 4.17, 37.85], [-2.13, 7.32, 36.86], [-0.64, 7.85, 34.93], [-1.63, 5.77, 33.94], [-2.21, 7.31, 31.96], [-3.23, 5.18, 31.1], [-1.13, 4.16, 43.67], [2.87, 7.32, 42.71], [-1.63, 5.74, 40.76], [-2.64, 3.64, 39.74], [-0.13, 6.27, 37.85], [-1.13, 4.17, 36.86], [0.37, 4.69, 34.93], [-0.63, 2.6, 33.93], [-1.17, 4.24, 32.05], [2.97, 7.33, 31.13]], "relaxed_positions_A": [[-1.75, 5.45, 6.73], [1.74, 2.43, 6.73], [0.0, 3.94, 7.7], [-2.51, 6.57, 7.68], [-1.23, 7.46, 8.6], [-3.78, 5.67, 8.6], [1.2, 3.08, 9.45], [3.82, 4.8, 9.44], [2.51, 3.94, 10.28], [-0.0, 1.32, 10.39], [1.79, 5.05, 11.32], [-1.79, 8.1, 11.32], [0.74, 2.41, 12.67], [-0.74, 5.47, 12.67], [2.51, 3.94, 13.57], [0.0, 1.31, 13.72], [-3.74, 5.69, 14.58], [-1.28, 7.45, 14.58], [3.74, 4.82, 15.39], [1.28, 3.07, 15.39], [0.0, 3.94, 16.24], [-2.51, 6.57, 16.39], [-0.74, 8.1, 17.29], [0.74, 5.04, 17.29], [-1.77, 5.47, 18.64], [1.77, 2.41, 18.64], [0.0, 3.94, 19.53], [-2.51, 6.57, 19.68], [-1.23, 7.45, 20.54], [-3.79, 5.69, 20.54], [1.23, 3.07, 21.35], [3.79, 4.82, 21.35], [2.51, 3.94, 22.2], [0.0, 1.31, 22.36], [1.77, 5.04, 23.25], [-1.77, 8.1, 23.25], [0.68, 2.54, 24.64], [-0.79, 5.62, 24.66], [2.7, 4.07, 25.45], [0.14, 1.32, 25.66], [-3.42, 5.82, 26.22], [-0.7, 7.36, 26.98], [4.23, 4.64, 27.19], [1.39, 3.39, 27.43], [-0.18, 3.41, 28.06], [-2.49, 6.51, 28.81], [-0.65, 7.61, 29.52], [0.46, 4.65, 29.55], [3.27, 5.45, 6.73], [1.74, 7.69, 6.73], [0.0, 9.2, 7.7], [2.51, 6.57, 7.68], [-1.23, 2.21, 8.6], [1.23, 5.67, 8.6], [1.2, 8.34, 9.45], [-1.2, 4.8, 9.44], [-2.51, 3.94, 10.28], [-0.0, 6.57, 10.39], [-3.22, 5.05, 11.32], [-1.79, 2.84, 11.32], [0.74, 7.67, 12.67], [4.28, 5.47, 12.67], [-2.51, 3.94, 13.57], [0.0, 6.57, 13.72], [1.28, 5.69, 14.58], [-1.28, 2.19, 14.58], [-1.28, 4.82, 15.39], [1.28, 8.32, 15.39], [0.0, 9.2, 16.24], [2.51, 6.57, 16.39], [-0.74, 2.84, 17.29], [-4.28, 5.04, 17.29], [3.24, 5.47, 18.64], [1.77, 7.67, 18.64], [0.0, 9.2, 19.53], [2.51, 6.57, 19.68], [-1.23, 2.19, 20.54], [1.23, 5.69, 20.54], [1.23, 8.32, 21.35], [-1.23, 4.82, 21.35], [-2.51, 3.94, 22.2], [0.0, 6.57, 22.36], [-3.24, 5.04, 23.25], [-1.77, 2.84, 23.25], [0.68, 7.86, 24.63], [4.24, 5.57, 24.61], [-2.34, 4.11, 25.48], [0.19, 6.62, 25.65], [1.62, 5.8, 26.12], [-0.84, 2.09, 26.91], [-1.04, 4.66, 27.31], [1.61, 8.54, 27.48], [0.11, 8.74, 28.1], [2.39, 5.56, 28.86], [-0.72, 2.45, 29.58], [-4.44, 4.54, 29.59], [-0.1, 0.87, 43.77], [3.91, 4.02, 42.81], [-0.6, 2.45, 40.86], [3.42, 5.6, 39.84], [0.91, 2.97, 37.95], [-0.09, 0.87, 36.96], [1.41, 1.4, 35.01], [0.41, 9.8, 34.01], [-0.1, 0.87, 32.17], [3.96, 3.97, 31.01], [1.91, 5.07, 43.77], [0.9, 2.97, 42.81], [1.41, 6.65, 40.86], [0.41, 4.55, 39.84], [2.92, 7.18, 37.95], [1.91, 5.08, 36.96], [3.42, 5.6, 35.02], [2.41, 3.5, 33.99], [1.98, 5.08, 32.07], [0.86, 3.04, 31.0], [0.91, 8.23, 43.77], [-0.1, 6.12, 42.81], [0.41, 9.81, 40.86], [-0.6, 7.7, 39.84], [-3.1, 5.08, 37.95], [0.91, 8.23, 36.96], [-2.6, 3.5, 35.01], [1.41, 6.64, 34.01], [0.94, 8.14, 32.12], [-0.09, 6.11, 31.03], [-2.1, 7.18, 43.77], [-3.11, 5.07, 42.81], [2.41, 3.5, 40.86], [1.41, 1.4, 39.84], [3.92, 4.02, 37.95], [-2.1, 7.18, 36.96], [-0.6, 7.71, 35.01], [-1.59, 5.61, 34.01], [-2.16, 7.18, 32.06], [-3.21, 5.06, 31.17], [-1.1, 4.02, 43.77], [2.91, 7.17, 42.81], [-1.6, 5.6, 40.86], [-2.6, 3.5, 39.84], [-0.09, 6.13, 37.95], [-1.09, 4.02, 36.96], [0.41, 4.55, 35.02], [-0.6, 2.46, 34.01], [-1.12, 4.1, 32.13], [3.02, 7.19, 31.14]], "largest_force_eV_per_A": 0.059}, "notes_on_the_results": {"warnings": ["The comparison with measurements had no search of the whole zone, and took every spin–orbit shift from r²SCAN, so it doesn't test how the edges of BiVO₄ are found here."], "why_null": "Values of on_the_relaxed_bare_face, bare_work_function_eV, work_of_separation_J_per_m2 and interface_dipole_eV that aren't known to be sound are left out."}, "run_times": ["structure search with the learned potential PET-MAD and D3 (146 atoms): 462 s on 16 vCPUs (AMD EPYC).", "r²SCAN+rVV10 potentials and edges of a bulk crystal in our DFT code (24 atoms): 9 s on 16 vCPUs (AMD EPYC).", "HSE06 band edges of a bulk crystal in our DFT code (24 atoms): 12 s on 60 vCPUs (AMD EPYC).", "r²SCAN+rVV10 relaxation of a slab in our DFT code, 3 runs (50 to 146 atoms): 40 to 562 s each on 16 vCPUs (AMD EPYC, Intel Xeon).", "r²SCAN+rVV10 single point of a slab in our DFT code (146 atoms): 323 s on 60 vCPUs (AMD EPYC).", "r²SCAN+rVV10 single point of a slab in our DFT code, 2 runs (50 to 96 atoms): 83 to 105 s each on 16 vCPUs (AMD EPYC, Intel Xeon).", "HSE06 band edges of BiVO₄, at listed points and over the zone, in our DFT code (24 atoms): 27 s on 16 vCPUs (AMD EPYC).", "HSE06 band edges of BiVO₄ over the zone, without and with spin–orbit coupling, each started from r²SCAN, in our DFT code (24 atoms): 334 s on 16 vCPUs (Intel Xeon)."]}